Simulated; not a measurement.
{"subject": "Diffusion of the Co interstitial along the Σ9 (221)[1-10] symmetric tilt boundary of CoSi2 (fluorite)", "series": ["Interstitials diffusing along the Σ9 (221)[1-10] symmetric tilt boundary of CoSi2 (fluorite), in which the moving element changes", "Diffusion of the Co interstitial along grain boundaries of CoSi2 (fluorite), in which the boundary changes"], "method": "Plane-wave PAW r²SCAN, at a cutoff of 510 eV, with no spin–orbit coupling, zero-point energy, tunnelling or entropy. The periodic cell has 252 sites and one defect, 11.3 Å from its images. Its size is fixed, as are the atoms at its second boundary, 12.5 Å away. The perfect crystal's cell has 96 sites, and meshes that are about as dense. A learned potential proposed the defect's forms and the hops between them, some of several atoms at once, within about 4.5 Å of the boundary. An optimiser of ours then relaxed on r²SCAN's forces the forms that might be lowest, and the forms and saddles of the lowest routes, aiming at 0.03 eV/Å, on 4 k-points and with a Gaussian smearing of 0.25 eV. Those runs had no spin. Hops in which atoms pass from site to site in a ring round the cell, or that take an antisite about half its width from the rest of the defect, were left out. Each relaxed hop was traced from end to end, in steps that move no atom by more than about 1 Å, so a short one may have no points but its ends and its top. No frequencies were calculated. Each energy is a single point on 20 k-points, with a search for lower electronic states, extrapolated from a smearing of 0.15 eV. There the program solves a few k-points and interpolates to the rest, and the search's trials take a coarser mesh. The other methods are such single points on r²SCAN's deciding structures, on 20 k-points, scaled to their own volume of CoSi2: PBEsol (390 eV, lengths × 0.9993) and RPBE (390 eV, lengths × 1.0144). Lengths, charges and moments are r²SCAN's. A route is a chain of hops that carries the defect on without end, at least partly along the named direction, and its migration barrier is its highest point over that defect's lowest form. Forms with Co on the other element's site, beside an extra atom of that, were sought too, and a barrier counts from one if it's lowest. Hops to them weren't sought systematically, though any that turned up count, and that atom wasn't followed away. The clean boundary has the crystal's composition, and a strongly bound defect may mean that a real one doesn't. Each migration barrier counts from the lowest state in its own cell, so where the boundary binds the mover it can have a higher one than the crystal and still carry more.", "known_errors": "In random cases without a gap, a second search, twice as hard and on another potential, changed the easiest direction's value by 0.03 eV on average (2% of the mean value), and by over 0.1 eV in 4 of 32, and the other direction's by 0.02 eV on average (1% of the mean value), and by over 0.1 eV in 3 of 32. In tests, mostly of metals' grain boundaries, a new search in a cell of about twice the area changed the easiest direction's value by 0.15 eV on average (8% of the mean value), and by over 0.1 eV in 7 of 12, and the other direction's by 0.13 eV on average (6% of the mean value), and by over 0.1 eV in 3 of 11. One ordered boundary or interface at 0 K isn't a real one, which is more disordered and has many routes. ", "lab_check": "Too few measurements could be compared to pass or fail our migration barriers in conducting compounds. The mean error of r²SCAN was 1.56 eV for 3 loosely measured activation energies of guests in films of TiN (205% of their size, with all of ours too high). Such measurements disagree widely, and a film may have open gaps between its grains.", "clean_boundary": {"method": "r²SCAN", "crystal": "fluorite", "sigma": 9, "disorientation_deg": 38.94, "energy_J_m2": 0.974, "excess_volume_A": 0.09, "work_of_separation_J_m2": 2.75, "roomiest_hole_radius_A": 2.41, "roomiest_hole_radius_in_the_bulk_A": 2.3, "repeat_in_coincidence_cells": 1, "found_by": "A search of 718 trials on interatomic potentials, ranked by the learned PET-MAD, varied the grains' slide, the boundary's number of atoms and its repeat, at the crystal's composition. r²SCAN relaxed the lowest candidates, and this is the lowest of those that ended soundly, or the simplest that ties with it. Another form lies within 3% of its energy."}, "in_the_perfect_crystal": [{"defect": "the Co interstitial", "searched": {"PET-OMAT": {"starts": 148, "forms": 12, "paths": 334}, "r²SCAN": {"forms": 8, "paths": 1}}, "forms": [{"form": "A", "atoms_between_sites": ["Co"], "Co_atom_farthest_off_a_site": {"neighbours_A": {"Si": [2.41, 2.41, 2.41, 2.41, 2.41, 2.41, 2.41, 2.42], "Co": [2.58, 2.58, 2.58, 2.58, 2.58, 2.58]}, "next_atom_beyond_those_A": 4.4, "Voronoi_volume_A3": 10.1, "from_the_nearest_Co_site_A": 2.66, "Bader_charge_e": -0.16}, "host_atoms_well_off_their_sites": 1, "over_the_lowest_form_eV": {"r²SCAN": 0.0}}, {"form": "B", "atoms_between_sites": ["Co", "Co"], "Co_atom_farthest_off_a_site": {"neighbours_A": {"Si": [2.4, 2.4, 2.41, 2.42, 2.42, 2.43, 2.44, 2.49], "Co": [2.55, 2.57, 2.57, 2.58, 2.59, 2.59]}, "next_atom_beyond_those_A": 4.31, "Voronoi_volume_A3": 10.2, "from_the_nearest_Co_site_A": 2.64, "Bader_charge_e": -0.15}, "host_atoms_well_off_their_sites": 2, "over_the_lowest_form_eV": {"r²SCAN": 1.27}}, {"form": "C", "atoms_between_sites": ["Co", "Co"], "Co_atom_farthest_off_a_site": {"neighbours_A": {"Si": [2.33, 2.34, 2.35, 2.36, 2.44, 2.44, 2.45, 2.45], "Co": [2.57, 2.58, 2.59, 2.61, 2.63]}, "next_atom_beyond_those_A": 3.69, "Voronoi_volume_A3": 10.4, "from_the_nearest_Co_site_A": 2.6, "Bader_charge_e": -0.3}, "host_atoms_well_off_their_sites": 2, "over_the_lowest_form_eV": {"r²SCAN": 1.5}}, {"form": "D", "atoms_between_sites": ["Co", "Co"], "Co_atom_farthest_off_a_site": {"neighbours_A": {"Si": [2.39, 2.39, 2.4, 2.4, 2.41, 2.41, 2.41, 2.41], "Co": [2.58, 2.58, 2.6, 2.6, 2.61, 2.61]}, "next_atom_beyond_those_A": 3.88, "Voronoi_volume_A3": 10.1, "from_the_nearest_Co_site_A": 2.65, "Bader_charge_e": -0.2}, "host_atoms_well_off_their_sites": 2, "over_the_lowest_form_eV": {"r²SCAN": 1.66}}, {"form": "E", "atoms_between_sites": ["Co", "Co"], "Co_atom_farthest_off_a_site": {"neighbours_A": {"Si": [2.27, 2.27, 2.27, 2.27, 2.57, 2.57, 2.57, 2.57], "Co": [2.6, 2.6, 2.6, 2.6, 2.9]}, "next_atom_beyond_those_A": 4.25, "Voronoi_volume_A3": 10.9, "from_the_nearest_Co_site_A": 2.39, "Bader_charge_e": -0.37}, "host_atoms_well_off_their_sites": 2, "over_the_lowest_form_eV": {"r²SCAN": 1.71}}, {"form": "F", "atoms_between_sites": ["Co", "Co"], "Co_atom_farthest_off_a_site": {"neighbours_A": {"Si": [2.4, 2.4, 2.4, 2.4, 2.41, 2.41, 2.41, 2.41], "Co": [2.58, 2.59, 2.6, 2.6, 2.6, 2.6]}, "next_atom_beyond_those_A": 4.39, "Voronoi_volume_A3": 10.1, "from_the_nearest_Co_site_A": 2.66, "Bader_charge_e": -0.18}, "host_atoms_well_off_their_sites": 2, "over_the_lowest_form_eV": {"r²SCAN": 1.82}}, {"form": "G", "atoms_between_sites": ["Co", "Co", "Co"], "Co_atom_farthest_off_a_site": {"neighbours_A": {"Si": [2.31, 2.32, 2.35, 2.35, 2.39, 2.39, 2.4, 2.4], "Co": [2.58, 2.58, 2.59, 2.59]}, "next_atom_beyond_those_A": 3.7, "Voronoi_volume_A3": 10.2, "from_the_nearest_Co_site_A": 2.65, "Bader_charge_e": -0.4}, "host_atoms_well_off_their_sites": 3, "over_the_lowest_form_eV": {"r²SCAN": 2.73}}, {"form": "H", "atoms_between_sites": ["Co", "Co", "Co"], "Co_atom_farthest_off_a_site": {"neighbours_A": {"Si": [2.34, 2.36, 2.38, 2.42, 2.43, 2.43, 2.44, 2.46], "Co": [2.54, 2.56, 2.56, 2.58, 2.72]}, "next_atom_beyond_those_A": 4.25, "Voronoi_volume_A3": 10.4, "from_the_nearest_Co_site_A": 2.59, "Bader_charge_e": -0.25}, "host_atoms_well_off_their_sites": 3, "over_the_lowest_form_eV": {"r²SCAN": 2.85}}], "main_hops": [{"hop": 1, "between_forms": ["A", "E"], "atoms_that_move_A": [["Co", 2.47]], "Co_at_the_top": {"neighbours_A": {"Si": [2.17, 2.17, 2.17, 2.17]}, "next_atom_beyond_those_A": 2.92, "Voronoi_volume_A3": 13.6, "Bader_charge_e": -0.78}, "top_over_its_two_ends_eV": {"r²SCAN": [2.7, 0.99]}, "top_over_the_lowest_form_eV": {"r²SCAN": 2.7}}], "lowest_route_in_any_direction": {"hops_in_a_repeat": 2, "repeat_A": 5.32, "highest_hop": 1, "migration_barrier_eV": {"r²SCAN": 2.7, "PBEsol": 2.58, "RPBE": 2.33}}}], "at_the_boundary": [{"defect": "the Co interstitial", "searched": {"PET-OMAT": {"starts": 210, "forms": 28, "paths": 1486}, "r²SCAN": {"forms": 12, "paths": 9, "further_tops_looked_at": 40}}, "forms": [{"form": "A", "atoms_between_sites": ["Co"], "Co_atom_farthest_off_a_site": {"height_A": 2.34, "neighbours_A": {"Si": [2.36, 2.37, 2.37, 2.39, 2.39, 2.4, 2.41, 2.64], "Co": [2.54, 2.55, 2.55, 2.57, 2.57, 2.57]}, "next_atom_beyond_those_A": 4.26, "Voronoi_volume_A3": 10.0, "from_the_nearest_Co_site_A": 2.6, "Bader_charge_e": -0.19}, "host_atoms_well_off_their_sites": 1, "over_the_lowest_form_eV": {"r²SCAN": 0.0}}, {"form": "B", "atoms_between_sites": ["Co"], "Co_atom_farthest_off_a_site": {"height_A": 0.29, "neighbours_A": {"Si": [2.34, 2.36, 2.41, 2.47, 2.54, 2.6, 2.62, 2.7], "Co": [2.5, 2.55, 2.59, 2.69]}, "next_atom_beyond_those_A": 3.05, "Voronoi_volume_A3": 11.9, "from_the_nearest_Co_site_A": 2.54, "Bader_charge_e": -0.04, "moment_muB": 0.75}, "host_atoms_well_off_their_sites": 1, "over_the_lowest_form_eV": {"r²SCAN": 0.42}}, {"form": "C", "atoms_between_sites": ["Co"], "Co_atom_farthest_off_a_site": {"height_A": 0.27, "neighbours_A": {"Si": [2.32, 2.34, 2.35, 2.4, 2.45, 2.53, 2.85], "Co": [2.49, 2.51, 2.64, 2.69]}, "next_atom_beyond_those_A": 2.93, "Voronoi_volume_A3": 11.9, "from_the_nearest_Co_site_A": 2.38, "Bader_charge_e": -0.13, "moment_muB": 0.68}, "host_atoms_well_off_their_sites": 1, "over_the_lowest_form_eV": {"r²SCAN": 0.42}}, {"form": "D", "atoms_between_sites": ["Co"], "Co_atom_farthest_off_a_site": {"height_A": 4.0, "neighbours_A": {"Si": [2.32, 2.39, 2.39, 2.4, 2.4, 2.4, 2.41, 2.45], "Co": [2.58, 2.58, 2.59, 2.62, 2.62, 2.63]}, "next_atom_beyond_those_A": 4.3, "Voronoi_volume_A3": 10.0, "from_the_nearest_Co_site_A": 2.63, "Bader_charge_e": -0.22}, "host_atoms_well_off_their_sites": 1, "over_the_lowest_form_eV": {"r²SCAN": 0.47}}, {"form": "E", "atoms_between_sites": ["Co"], "Co_atom_farthest_off_a_site": {"height_A": 3.17, "neighbours_A": {"Si": [2.29, 2.39, 2.4, 2.41, 2.41, 2.41, 2.42, 2.42], "Co": [2.58, 2.58, 2.58, 2.6, 2.6, 2.6]}, "next_atom_beyond_those_A": 4.25, "Voronoi_volume_A3": 10.0, "from_the_nearest_Co_site_A": 2.62, "Bader_charge_e": -0.22}, "host_atoms_well_off_their_sites": 1, "over_the_lowest_form_eV": {"r²SCAN": 0.5}}, {"form": "F", "atoms_between_sites": ["Co"], "Co_atom_farthest_off_a_site": {"height_A": 1.51, "neighbours_A": {"Si": [2.29, 2.3, 2.33, 2.34, 2.38, 2.39, 2.82], "Co": [2.52, 2.52, 2.53, 2.62]}, "next_atom_beyond_those_A": 3.32, "Voronoi_volume_A3": 11.7, "from_the_nearest_Co_site_A": 2.52, "Bader_charge_e": -0.21, "moment_muB": 0.69}, "host_atoms_well_off_their_sites": 1, "over_the_lowest_form_eV": {"r²SCAN": 0.75}}, {"form": "G", "atoms_between_sites": ["Co", "Co"], "Co_atom_farthest_off_a_site": {"height_A": 2.27, "neighbours_A": {"Si": [2.31, 2.32, 2.32, 2.39, 2.4, 2.42, 2.44, 2.57], "Co": [2.52, 2.55, 2.58, 2.59, 2.6]}, "next_atom_beyond_those_A": 3.71, "Voronoi_volume_A3": 10.2, "from_the_nearest_Co_site_A": 2.57, "Bader_charge_e": -0.32}, "host_atoms_well_off_their_sites": 2, "over_the_lowest_form_eV": {"r²SCAN": 1.02}}, {"form": "H", "atoms_between_sites": ["Co", "Co", "Si"], "Co_atom_farthest_off_a_site": {"height_A": 2.24, "neighbours_A": {"Si": [2.31, 2.32, 2.41, 2.41, 2.42, 2.44, 2.49, 2.52], "Co": [2.52, 2.57, 2.58, 2.62, 2.67]}, "next_atom_beyond_those_A": 3.5, "Voronoi_volume_A3": 10.6, "from_the_nearest_Co_site_A": 2.48, "Bader_charge_e": -0.26}, "host_atoms_well_off_their_sites": 2, "over_the_lowest_form_eV": {"r²SCAN": 1.14}}, {"form": "I", "atoms_between_sites": ["Co", "Co"], "Co_atom_farthest_off_a_site": {"height_A": 2.15, "neighbours_A": {"Si": [2.3, 2.34, 2.38, 2.42, 2.49, 2.51, 2.52, 2.52], "Co": [2.55, 2.56, 2.59, 2.63, 2.73, 2.95]}, "next_atom_beyond_those_A": 3.85, "Voronoi_volume_A3": 10.8, "from_the_nearest_Co_site_A": 2.43, "Bader_charge_e": -0.17}, "host_atoms_well_off_their_sites": 2, "over_the_lowest_form_eV": {"r²SCAN": 1.31}}, {"form": "J", "atoms_between_sites": ["Co", "Co"], "Co_atom_farthest_off_a_site": {"height_A": 1.22, "neighbours_A": {"Si": [2.26, 2.26, 2.28, 2.43, 2.59, 2.59, 2.6], "Co": [2.64, 2.65]}, "next_atom_beyond_those_A": 2.9, "Voronoi_volume_A3": 12.5, "from_the_nearest_Co_site_A": 2.3, "Bader_charge_e": -0.19, "moment_muB": 0.96}, "host_atoms_well_off_their_sites": 2, "over_the_lowest_form_eV": {"r²SCAN": 1.66}}], "main_hops": [{"hop": 1, "between_forms": ["I", "A"], "atoms_that_move_A": [["Co", 1.59]], "Co_at_the_top": {"height_A": 0.01, "neighbours_A": {"Si": [2.18, 2.25, 2.27, 2.36, 2.7], "Co": [2.53]}, "next_atom_beyond_those_A": 2.77, "Voronoi_volume_A3": 13.6, "Bader_charge_e": -0.45}, "top_over_its_two_ends_eV": {"r²SCAN": [0.01, 1.31]}, "top_over_the_lowest_form_eV": {"r²SCAN": 1.31}}, {"hop": 2, "between_forms": ["I", "B"], "atoms_that_move_A": [["Co", 2.47], ["Co", 1.14]], "Co_at_the_top": {"height_A": 1.24, "neighbours_A": {"Si": [2.15, 2.18, 2.25, 2.33, 2.34], "Co": [2.48, 2.67, 2.69]}, "next_atom_beyond_those_A": 3.05, "Voronoi_volume_A3": 12.2, "Bader_charge_e": -0.69}, "top_over_its_two_ends_eV": {"r²SCAN": [0.48, 1.37]}, "top_over_the_lowest_form_eV": {"r²SCAN": 1.79}}, {"hop": 3, "between_forms": ["J", "C"], "atoms_that_move_A": [["Co", 1.83], ["Co", 1.35]], "Co_at_the_top": {"height_A": 0.06, "neighbours_A": {"Si": [2.18, 2.21, 2.25, 2.39, 2.52], "Co": [2.49]}, "next_atom_beyond_those_A": 2.82, "Voronoi_volume_A3": 13.4, "Bader_charge_e": -0.52, "moment_muB": -0.09}, "top_over_its_two_ends_eV": {"r²SCAN": [0.2, 1.44]}, "top_over_the_lowest_form_eV": {"r²SCAN": 1.85}}, {"hop": 4, "between_forms": ["C", "J"], "atoms_that_move_A": [["Co", 2.45], ["Co", 1.02]], "Co_at_the_top": {"height_A": 1.03, "neighbours_A": {"Si": [2.12, 2.2, 2.23, 2.24]}, "next_atom_beyond_those_A": 2.67, "Voronoi_volume_A3": 14.1, "Bader_charge_e": -0.6, "moment_muB": 0.79}, "top_over_its_two_ends_eV": {"r²SCAN": [1.67, 0.43]}, "top_over_the_lowest_form_eV": {"r²SCAN": 2.09}}], "lowest_route_along_[1-10]": {"hops_in_a_repeat": 4, "repeat_A": {"[1-10]": 3.76, "[11-4]": 0.0}, "highest_hop": 2, "migration_barrier_eV": {"r²SCAN": 1.79, "PBEsol": 1.59, "RPBE": 1.39}}, "lowest_route_along_[11-4]": {"hops_in_a_repeat": 4, "repeat_A": {"[1-10]": 0.0, "[11-4]": 11.28}, "highest_hop": 4, "migration_barrier_eV": {"r²SCAN": 2.09, "PBEsol": 1.95, "RPBE": 1.63}}}], "result": {"in the perfect crystal": {"migration_barrier_eV": {"r²SCAN": 2.7, "PBEsol": 2.58, "RPBE": 2.33}}, "along [1-10]": {"migration_barrier_eV": {"r²SCAN": 1.79, "PBEsol": 1.59, "RPBE": 1.39}}, "along [11-4]": {"migration_barrier_eV": {"r²SCAN": 2.09, "PBEsol": 1.95, "RPBE": 1.63}}, "segregation_energy_eV_negative_if_bound": {"r²SCAN": -0.01, "PBEsol": -0.05, "RPBE": -0.05}, "easiest_top_over_the_lowest_state_in_the_perfect_crystal_eV": {"r²SCAN": 1.77, "PBEsol": 1.54, "RPBE": 1.34}, "easiest_direction_less_the_perfect_crystal_eV": {"r²SCAN": -0.91, "PBEsol": -0.99, "RPBE": -0.94}, "agreement": "The methods agree on the sign. In r²SCAN, PBEsol and RPBE the migration barrier is lower along the boundary. They span 0.08 eV, or 8% of the largest.", "with_the_segregation_energy_counted": {"about": "That difference plus the segregation energy is the change in the activation energy of the flux that this defect carries, while it's dilute and in equilibrium with the perfect crystal. A strongly bound one soon fills its sites, and then gains less. Another defect may carry more.", "easiest_direction_less_the_perfect_crystal_eV": {"r²SCAN": -0.92, "PBEsol": -1.05, "RPBE": -0.99}, "agreement": "The methods agree on the sign. In r²SCAN, PBEsol and RPBE that flux has a lower activation energy along the boundary. They span 0.13 eV, or 12% of the largest."}, "log10_rates": {"about": "The common logarithm of (kT/h) exp(−E/kT), per second, with that migration barrier as E. The prefactor is assumed, and entropies and correlation are left out, so it may be off by a few powers of ten. It's for a defect that is already there.", "at_100_C": {"easiest direction": {"r²SCAN": -11.3, "PBEsol": -8.6, "RPBE": -5.9, "spread": 5.4}, "perfect crystal": {"r²SCAN": -23.6, "PBEsol": -22.0, "RPBE": -18.6, "spread": 5.0}}, "at_400_C": {"easiest direction": {"r²SCAN": -0.3, "PBEsol": 1.2, "RPBE": 2.7, "spread": 3.0}, "perfect crystal": {"r²SCAN": -7.1, "PBEsol": -6.2, "RPBE": -4.3, "spread": 2.8}}}}, "structures": {"of": "the Co interstitial, at the boundary, relaxed in r²SCAN", "cell_A": [[11.276, 0.0, 0.0], [0.0, 11.276, 0.0], [0.0, 0.0, 24.9794]], "boundary_at_z_A": 12.49, "symbols": "Si Si Si Si Si Si Si Si Si Si Si Si Si Si Si Si Si Si Si Si Si Si Si Si Si Si Si Si Si Si Co Co Co Co Co Co Co Co Co Co Co Co Si Si Si Si Si Si Si Si Si Si Si Si Si Si Si Si Si Si Si Si Si Si Si Si Si Si Si Si Si Si Si Si Si Si Si Si Si Si Si Si Si Si Si Si Si Si Si Si Si Si Si Si Si Si Si Si Si Si Si Si Si Si Si Si Si Si Si Si Si Si Si Si Si Si Si Si Si Si Si Si Si Si Si Si Si Si Si Si Si Si Si Si Si Si Si Si Si Si Si Si Si Si Si Si Si Si Si Si Si Si Si Si Si Si Si Si Si Si Si Si Si Si Si Si Si Si Si Si Si Si Si Si Si Si Si Si Si Si Co Co Co Co Co Co Co Co Co Co Co Co Co Co Co Co Co Co Co Co Co Co Co Co Co Co Co Co Co Co Co Co Co Co Co Co Co Co Co Co Co Co Co Co Co Co Co Co Co Co Co Co Co Co Co Co Co Co Co Co Co Co Co Co Co Co Co Co Co Co Co Co Co", "lowest_form_A": [[0.94, 6.16, 0.24], [0.94, 3.66, 0.82], [2.82, 9.24, 1.07], [2.82, 6.86, 1.88], [0.94, 1.26, 1.99], [0.94, 6.9, 22.99], [2.82, 1.22, 23.1], [2.82, 3.6, 23.9], [0.94, 9.29, 24.16], [0.94, 0.52, 24.74], [4.7, 6.16, 0.24], [4.7, 3.66, 0.82], [6.58, 9.24, 1.07], [6.58, 6.86, 1.88], [4.7, 1.26, 1.99], [4.7, 6.9, 22.99], [6.58, 1.22, 23.1], [6.58, 3.6, 23.9], [4.7, 9.29, 24.16], [4.7, 0.52, 24.74], [8.46, 6.16, 0.24], [8.46, 3.66, 0.82], [10.34, 9.24, 1.07], [10.34, 6.86, 1.88], [8.46, 1.26, 1.99], [8.46, 6.9, 22.99], [10.34, 1.22, 23.1], [10.34, 3.6, 23.9], [8.46, 9.29, 24.16], [8.46, 0.52, 24.74], [2.82, 4.99, 0.6], [0.94, 8.1, 1.35], [0.94, 2.46, 23.63], [2.82, 10.62, 24.38], [6.58, 4.99, 0.6], [4.7, 8.1, 1.35], [4.7, 2.46, 23.63], [6.58, 10.62, 24.38], [10.34, 4.99, 0.6], [8.46, 8.1, 1.35], [8.46, 2.46, 23.63], [10.34, 10.62, 24.38], [0.94, 9.98, 2.72], [2.82, 4.39, 2.75], [2.82, 1.88, 3.55], [0.94, 7.51, 3.62], [2.82, 10.67, 4.4], [0.94, 5.01, 4.5], [0.94, 2.54, 5.35], [2.82, 8.16, 5.38], [0.94, 0.01, 6.23], [2.82, 5.63, 6.25], [0.95, 8.79, 7.1], [2.83, 3.12, 7.13], [2.83, 0.67, 7.87], [0.95, 6.26, 8.06], [2.83, 9.35, 8.81], [0.95, 3.78, 8.91], [0.86, 1.33, 9.72], [2.83, 6.95, 9.77], [2.83, 4.37, 10.48], [0.87, 10.02, 10.64], [0.98, 7.67, 11.42], [2.83, 2.12, 11.76], [2.83, 10.73, 12.44], [2.83, 5.09, 12.74], [2.83, 7.63, 13.3], [0.96, 2.01, 13.56], [0.95, 4.4, 14.38], [2.83, 9.96, 14.59], [2.83, 1.28, 15.22], [0.95, 6.86, 15.25], [0.93, 9.37, 16.08], [2.83, 3.77, 16.13], [0.95, 0.59, 16.9], [2.83, 6.24, 17.01], [2.82, 8.73, 17.86], [0.95, 3.1, 17.89], [2.82, 11.25, 18.72], [0.94, 5.63, 18.76], [2.82, 2.5, 19.6], [0.94, 8.15, 19.63], [0.94, 10.63, 20.48], [2.82, 5.01, 20.58], [0.94, 1.85, 21.37], [2.82, 7.5, 21.41], [2.82, 10.02, 22.23], [0.94, 4.34, 22.26], [4.7, 9.98, 2.72], [6.58, 4.39, 2.75], [6.58, 1.87, 3.58], [4.7, 7.51, 3.62], [6.58, 10.67, 4.41], [4.7, 5.01, 4.5], [4.71, 2.54, 5.35], [6.58, 8.16, 5.38], [4.71, 0.01, 6.23], [6.58, 5.65, 6.27], [4.7, 8.79, 7.1], [6.6, 3.13, 7.13], [6.59, 0.64, 7.99], [4.71, 6.26, 8.06], [6.58, 9.43, 8.89], [4.71, 3.78, 8.91], [4.8, 1.33, 9.72], [6.58, 6.95, 9.77], [6.59, 4.42, 10.49], [4.79, 10.02, 10.64], [4.69, 7.67, 11.42], [6.58, 1.98, 11.68], [6.56, 10.78, 12.26], [6.58, 5.09, 12.74], [6.59, 7.59, 13.31], [4.7, 2.01, 13.56], [4.71, 4.4, 14.38], [6.59, 9.99, 14.47], [6.57, 1.26, 15.21], [4.71, 6.86, 15.25], [4.72, 9.37, 16.08], [6.59, 3.76, 16.11], [4.7, 0.59, 16.9], [6.59, 6.26, 17.0], [6.59, 8.73, 17.85], [4.7, 3.1, 17.89], [6.58, 11.26, 18.72], [4.7, 5.63, 18.77], [6.58, 2.5, 19.59], [4.7, 8.15, 19.63], [4.7, 10.63, 20.48], [6.58, 5.01, 20.57], [4.7, 1.85, 21.37], [6.58, 7.5, 21.4], [6.58, 10.02, 22.24], [4.7, 4.34, 22.26], [8.46, 9.98, 2.72], [10.33, 4.39, 2.75], [10.34, 1.87, 3.58], [8.46, 7.51, 3.62], [10.34, 10.67, 4.41], [8.46, 5.01, 4.49], [8.46, 2.53, 5.36], [10.34, 8.16, 5.39], [8.46, 0.01, 6.22], [10.35, 5.65, 6.27], [8.47, 8.78, 7.1], [10.34, 3.13, 7.13], [10.34, 0.64, 8.0], [8.47, 6.28, 8.06], [10.35, 9.43, 8.89], [8.47, 3.81, 8.9], [8.47, 1.27, 9.76], [10.35, 6.95, 9.77], [10.35, 4.42, 10.49], [8.47, 10.05, 10.63], [8.47, 7.66, 11.43], [10.35, 1.98, 11.68], [10.38, 10.78, 12.26], [10.36, 5.09, 12.74], [10.34, 7.59, 13.31], [8.47, 2.01, 13.59], [8.47, 4.38, 14.37], [10.34, 9.99, 14.47], [10.36, 1.26, 15.21], [8.47, 6.87, 15.23], [8.46, 9.39, 16.07], [10.34, 3.76, 16.11], [8.46, 0.6, 16.91], [10.34, 6.26, 17.0], [10.34, 8.74, 17.85], [8.46, 3.1, 17.88], [10.34, 11.26, 18.72], [8.46, 5.63, 18.76], [10.34, 2.5, 19.59], [8.46, 8.15, 19.63], [8.46, 10.63, 20.48], [10.34, 5.01, 20.57], [8.46, 1.85, 21.37], [10.34, 7.5, 21.4], [10.34, 10.02, 22.24], [8.46, 4.34, 22.26], [2.82, 0.0, 2.09], [0.94, 3.14, 3.1], [2.82, 6.27, 4.07], [0.94, 9.43, 4.89], [2.83, 1.28, 5.73], [0.95, 4.38, 6.73], [2.83, 7.49, 7.58], [1.0, 10.68, 8.46], [2.83, 2.45, 9.4], [0.97, 5.66, 10.36], [2.83, 8.91, 11.1], [1.02, 0.67, 11.83], [0.96, 6.28, 13.09], [2.83, 3.18, 13.89], [0.97, 11.24, 14.55], [2.83, 8.09, 15.63], [0.94, 4.99, 16.58], [2.82, 1.84, 17.38], [0.94, 10.0, 18.25], [2.82, 6.88, 19.23], [0.94, 3.76, 20.1], [2.82, 0.62, 20.91], [0.94, 8.77, 21.87], [2.82, 5.64, 22.88], [6.58, 0.0, 2.1], [4.7, 3.14, 3.1], [6.58, 6.28, 4.07], [4.7, 9.43, 4.89], [6.58, 1.26, 5.77], [4.7, 4.38, 6.73], [6.58, 7.53, 7.61], [4.66, 10.68, 8.46], [6.62, 2.54, 9.38], [4.69, 5.66, 10.36], [6.6, 8.81, 11.17], [4.64, 0.67, 11.83], [4.7, 6.28, 13.09], [6.58, 3.15, 13.85], [4.68, 11.24, 14.55], [6.59, 8.12, 15.6], [4.71, 4.99, 16.58], [6.58, 1.84, 17.37], [4.7, 10.0, 18.25], [6.58, 6.88, 19.22], [4.7, 3.76, 20.1], [6.58, 0.62, 20.91], [4.7, 8.77, 21.87], [6.58, 5.64, 22.88], [10.34, 0.0, 2.1], [8.46, 3.14, 3.11], [10.34, 6.28, 4.07], [8.46, 9.42, 4.89], [10.35, 1.26, 5.77], [8.46, 4.4, 6.71], [10.35, 7.53, 7.61], [8.47, 10.66, 8.43], [10.32, 2.54, 9.38], [8.47, 5.66, 10.35], [10.34, 8.81, 11.17], [8.47, 0.64, 11.91], [8.47, 6.25, 13.08], [10.35, 3.15, 13.85], [8.46, 11.26, 14.63], [10.34, 8.12, 15.6], [8.46, 4.99, 16.56], [10.35, 1.84, 17.37], [8.46, 10.0, 18.26], [10.34, 6.89, 19.22], [8.46, 3.76, 20.09], [10.34, 0.62, 20.91], [8.46, 8.77, 21.87], [10.34, 5.64, 22.88], [2.83, 11.3, 10.15]], "top_of_the_easiest_route_A": [[0.94, 6.16, 0.24], [0.94, 3.66, 0.82], [2.82, 9.24, 1.07], [2.82, 6.86, 1.88], [0.94, 1.26, 1.99], [0.94, 6.9, 22.99], [2.82, 1.22, 23.1], [2.82, 3.6, 23.9], [0.94, 9.29, 24.16], [0.94, 0.52, 24.74], [4.7, 6.16, 0.24], [4.7, 3.66, 0.82], [6.58, 9.24, 1.07], [6.58, 6.86, 1.88], [4.7, 1.26, 1.99], [4.7, 6.9, 22.99], [6.58, 1.22, 23.1], [6.58, 3.6, 23.9], [4.7, 9.29, 24.16], [4.7, 0.52, 24.74], [8.46, 6.16, 0.24], [8.46, 3.66, 0.82], [10.34, 9.24, 1.07], [10.34, 6.86, 1.88], [8.46, 1.26, 1.99], [8.46, 6.9, 22.99], [10.34, 1.22, 23.1], [10.34, 3.6, 23.9], [8.46, 9.29, 24.16], [8.46, 0.52, 24.74], [2.82, 4.99, 0.6], [0.94, 8.1, 1.35], [0.94, 2.46, 23.63], [2.82, 10.62, 24.38], [6.58, 4.99, 0.6], [4.7, 8.1, 1.35], [4.7, 2.46, 23.63], [6.58, 10.62, 24.38], [10.34, 4.99, 0.6], [8.46, 8.1, 1.35], [8.46, 2.46, 23.63], [10.34, 10.62, 24.38], [0.93, 9.98, 2.71], [2.81, 4.37, 2.74], [2.82, 1.86, 3.56], [0.93, 7.48, 3.61], [2.81, 10.64, 4.39], [0.93, 4.98, 4.51], [0.93, 2.49, 5.36], [2.81, 8.15, 5.33], [0.93, -0.02, 6.22], [2.8, 5.57, 6.24], [0.91, 8.73, 7.08], [2.81, 3.06, 7.1], [2.82, 0.57, 7.96], [0.93, 6.19, 8.08], [2.82, 9.36, 8.81], [0.93, 3.7, 8.93], [0.94, 1.19, 9.77], [2.8, 6.85, 9.68], [2.96, 4.32, 10.36], [0.96, 9.99, 10.59], [0.91, 7.62, 11.34], [2.85, 1.9, 11.63], [2.82, 10.6, 12.22], [2.33, 4.95, 12.43], [2.6, 8.1, 13.17], [0.99, 2.06, 13.54], [0.92, 4.45, 14.42], [2.83, 10.14, 14.54], [2.85, 1.39, 15.21], [0.93, 6.92, 15.35], [0.98, 9.45, 16.08], [2.83, 3.81, 16.12], [0.96, 0.67, 16.96], [2.82, 6.3, 17.04], [2.84, 8.77, 17.82], [0.95, 3.15, 17.91], [2.84, 11.31, 18.71], [0.95, 5.67, 18.79], [2.83, 2.54, 19.61], [0.95, 8.19, 19.64], [0.95, 10.65, 20.49], [2.82, 5.05, 20.58], [0.95, 1.87, 21.37], [2.82, 7.52, 21.42], [2.82, 10.03, 22.23], [0.94, 4.35, 22.28], [4.7, 9.98, 2.71], [6.58, 4.37, 2.74], [6.58, 1.86, 3.57], [4.7, 7.48, 3.6], [6.58, 10.64, 4.4], [4.7, 4.99, 4.44], [4.7, 2.47, 5.31], [6.58, 8.14, 5.35], [4.7, -0.03, 6.2], [6.59, 5.58, 6.24], [4.7, 8.72, 7.07], [6.58, 3.06, 7.11], [6.57, 0.58, 7.97], [4.69, 6.25, 7.88], [6.55, 9.33, 8.9], [4.71, 3.65, 8.76], [4.69, 1.17, 9.75], [6.57, 6.84, 9.71], [6.42, 4.32, 10.46], [4.69, 9.97, 10.58], [4.6, 7.11, 11.79], [6.54, 1.88, 11.64], [6.54, 10.6, 12.24], [6.9, 5.1, 12.59], [6.64, 7.7, 13.34], [4.7, 2.02, 13.51], [4.78, 4.4, 14.47], [6.61, 10.12, 14.53], [6.6, 1.37, 15.2], [4.82, 7.0, 15.38], [4.72, 9.46, 16.07], [6.61, 3.81, 16.09], [4.72, 0.67, 16.94], [6.62, 6.32, 17.02], [6.61, 8.79, 17.86], [4.71, 3.18, 17.89], [6.59, 11.31, 18.71], [4.71, 5.68, 18.78], [6.59, 2.54, 19.6], [4.71, 8.19, 19.63], [4.71, 10.66, 20.48], [6.59, 5.05, 20.58], [4.7, 1.88, 21.36], [6.58, 7.52, 21.42], [6.58, 10.04, 22.23], [4.7, 4.35, 22.27], [8.46, 9.98, 2.71], [10.33, 4.37, 2.74], [10.33, 1.86, 3.58], [8.46, 7.48, 3.61], [10.33, 10.65, 4.4], [8.46, 4.98, 4.51], [8.46, 2.5, 5.36], [10.33, 8.12, 5.39], [8.45, -0.03, 6.24], [10.33, 5.58, 6.26], [8.47, 8.73, 7.08], [10.33, 3.07, 7.17], [10.32, 0.59, 8.01], [8.45, 6.19, 8.1], [10.33, 9.38, 8.84], [8.44, 3.71, 8.95], [8.45, 1.19, 9.77], [10.32, 6.81, 9.78], [10.32, 4.29, 10.6], [8.38, 9.96, 10.62], [8.44, 7.62, 11.37], [10.33, 1.87, 11.71], [10.33, 10.64, 12.23], [10.39, 5.2, 12.78], [10.35, 7.74, 13.29], [8.46, 2.05, 13.52], [8.49, 4.43, 14.37], [10.38, 10.12, 14.52], [10.36, 1.35, 15.23], [8.52, 6.95, 15.3], [8.49, 9.47, 16.09], [10.35, 3.8, 16.12], [8.47, 0.67, 16.94], [10.34, 6.31, 17.02], [10.36, 8.79, 17.88], [8.48, 3.16, 17.9], [10.36, 11.3, 18.72], [8.48, 5.66, 18.77], [10.34, 2.54, 19.62], [8.47, 8.19, 19.64], [8.46, 10.66, 20.5], [10.34, 5.05, 20.58], [8.46, 1.87, 21.37], [10.34, 7.52, 21.42], [10.34, 10.03, 22.23], [8.46, 4.35, 22.28], [2.82, -0.0, 2.1], [0.93, 3.12, 3.12], [2.81, 6.25, 4.06], [0.92, 9.4, 4.87], [2.81, 1.22, 5.74], [0.93, 4.33, 6.74], [2.77, 7.47, 7.52], [0.93, 10.61, 8.41], [2.82, 2.42, 9.34], [0.96, 5.52, 10.48], [2.88, 8.68, 11.02], [0.97, 0.56, 11.94], [0.96, 6.44, 13.2], [2.88, 3.31, 13.79], [0.98, 11.38, 14.72], [2.86, 8.11, 15.52], [0.95, 5.03, 16.6], [2.84, 1.92, 17.4], [0.97, 10.04, 18.27], [2.83, 6.93, 19.23], [0.95, 3.8, 20.12], [2.83, 0.64, 20.91], [0.94, 8.78, 21.88], [2.82, 5.65, 22.89], [6.58, -0.0, 2.1], [4.7, 3.13, 3.09], [6.58, 6.25, 4.06], [4.7, 9.39, 4.87], [6.58, 1.22, 5.75], [4.7, 4.32, 6.62], [6.61, 7.48, 7.55], [4.7, 10.6, 8.39], [6.57, 2.43, 9.37], [4.68, 5.63, 10.0], [6.41, 8.59, 11.2], [4.68, 0.53, 11.91], [3.6, 6.28, 13.73], [6.56, 3.24, 13.74], [4.72, 11.35, 14.68], [6.63, 8.2, 15.6], [4.72, 5.07, 16.56], [6.59, 1.93, 17.38], [4.71, 10.04, 18.26], [6.59, 6.92, 19.22], [4.71, 3.81, 20.1], [6.58, 0.65, 20.9], [4.7, 8.78, 21.88], [6.58, 5.65, 22.89], [10.34, 0.0, 2.1], [8.46, 3.13, 3.12], [10.33, 6.24, 4.07], [8.47, 9.4, 4.88], [10.33, 1.23, 5.78], [8.46, 4.34, 6.75], [10.33, 7.43, 7.62], [8.43, 10.59, 8.44], [10.33, 2.44, 9.43], [8.41, 5.53, 10.48], [10.31, 8.76, 11.04], [8.43, 0.54, 11.92], [8.51, 6.38, 13.15], [10.36, 3.2, 13.83], [8.48, 11.36, 14.68], [10.37, 8.21, 15.63], [8.47, 5.04, 16.56], [10.35, 1.91, 17.41], [8.48, 10.05, 18.28], [10.34, 6.92, 19.23], [8.46, 3.8, 20.11], [10.35, 0.64, 20.91], [8.46, 8.78, 21.88], [10.34, 5.65, 22.89], [4.72, 4.62, 12.26]]}, "run_times": ["search for forms and paths on the learned potential PET-OMAT (253 atoms): 6,426 s on 16 vCPUs (AMD EPYC).", "r²SCAN relaxations of forms, paths and saddles in the DFT code, 37 runs (253 atoms): 37 to 10,150 s each on 16 vCPUs (AMD EPYC, AMD EPYC 9755, Intel Xeon, Intel Xeon 6975P-C).", "search for forms and paths on the learned potential PET-OMAT, 13 runs (97 to 253 atoms): 3 to 2,827 s each on 8 vCPUs (AMD EPYC, Intel Xeon).", "r²SCAN single point, with a search for lower electronic states, in the DFT code, 8 runs (253 atoms): 751 to 3,711 s each on 32 vCPUs (AMD EPYC, AMD EPYC 9755, Intel Xeon).", "r²SCAN single point, with a search for lower electronic states, in the DFT code, in which at least one calculation stopped for want of memory, 6 runs (253 atoms): 1,101 to 4,380 s each on 32 vCPUs (AMD EPYC 9755, Intel Xeon).", "r²SCAN single point, with a search for lower electronic states, in the DFT code, 6 runs (253 atoms): 94 to 111 s each on one H100.", "PBEsol stresses of the perfect crystal, for its lattice, in the DFT code (3 atoms): 6 s on 16 vCPUs (AMD EPYC).", "PBEsol single point, with a search for lower electronic states, in the DFT code, 3 runs (253 atoms): 38 to 49 s each on one H100.", "RPBE stresses of the perfect crystal, for its lattice, in the DFT code (3 atoms): 6 s on 16 vCPUs (AMD EPYC).", "RPBE single point, with a search for lower electronic states, in the DFT code, 4 runs (252 to 253 atoms): 34 to 46 s each on one H100.", "r²SCAN single point, with a search for lower electronic states, in the DFT code (252 atoms): 60 s on one H200.", "PBEsol single point, with a search for lower electronic states, in the DFT code (252 atoms): 29 s on one H200.", "r²SCAN relaxations of forms, paths and saddles in the DFT code, 6 runs (97 atoms): 193 to 737 s each on 8 vCPUs (AMD EPYC).", "r²SCAN single point, with a search for lower electronic states, in the DFT code, 10 runs (96 to 97 atoms): 340 to 845 s each on 8 vCPUs (AMD EPYC, Intel Xeon).", "PBEsol single point, with a search for lower electronic states, in the DFT code, 3 runs (96 to 97 atoms): 149 to 194 s each on 8 vCPUs (AMD EPYC).", "RPBE single point, with a search for lower electronic states, in the DFT code, 3 runs (96 to 97 atoms): 137 to 247 s each on 8 vCPUs (AMD EPYC)."]}